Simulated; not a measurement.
{"property": "nucleation of a metal on a surface: a small cluster", "metal": "Mn", "atoms": 2, "substrate": "monolayer 1T-SnS₂", "series": ["Mn clusters on monolayer 1T-SnS₂, by the number of atoms", "Clusters of 2 atoms on monolayer 1T-SnS₂, by the metal", "Clusters of 2 Mn atoms, by the substrate"], "slab": "It's one free-standing layer. Its cell has 48 atoms.", "method": "Plane-wave PAW DFT, with a dipole correction, a 2×2 k-mesh and 0.03 eV of Gaussian smearing, from which the energies are extrapolated to none. r²SCAN+rVV10 (cutoff 510 eV) chose the structures. PBEsol (420 eV) and rev-vdW-DF2 (420 eV) relaxed those again wherever they give a value, with no wider search. Each of these has its own lattice constant. HSE06+D3(BJ) (420 eV) gives single points on r²SCAN+rVV10's structures. In the DFT code each final energy had a search for lower electronic states with collinear spins, which doesn't try every magnetic order. There is no spin–orbit, zero-point or thermal term, and no vibrations were calculated. The free atom is in each method's lowest state, which needn't be the real atom's.", "search": "The learned potentials PET-MAD-S v1.6.0 and PET-OMat-S v1.0.0 (with D3) and a third one relaxed 430 random, grown and altered starts, and any that split or came within 4.3 Å of its periodic image was dropped. r²SCAN+rVV10 at 450 eV on a 1×1 k-mesh shifted off Γ began to relax 8 of their low structures, and went on with 3, of which 1 had the full settings. A potential also chose some of the relaxations' steps, but every structure here ends on DFT's own forces (at most 0.06 eV/Å, or 0.08 in the other relaxed methods).", "definitions": "On the learned potentials most of this metal's clusters break bonds of this surface, so flat and heaped ones aren't compared. The energies are of the lowest structure that was met by relaxing clusters onto the surface, and include any reaction, so the binding against free atoms is only a lower bound. A positive binding is a gain.", "known_errors": "This method missed our own marks against measurements. In r²SCAN+rVV10, dimers' binding on metals had a median error of 47% (0.09 eV; always guessing the measured median gives 34%), too strong in 6 of 14, with the right sign in 10 of 11 changes over 0.1 eV. Lone atoms' binding, nearly all on metals, had a median error of 26% (0.53 eV; always guessing the measured median gives 15%), too strong in 21 of 26, with the right sign in 48 of 62 changes over 0.1 eV. Whether the flat cluster of six is the lower gave the observed wetting in 50 of 59 pairs, and wrongly said 'wets' in 9 and 'does not wet' in 0, while guessing that metals alone are wetted gets 50. No nitride, silica or passivated face was among these. A search of twice the effort from another seed, on 5 random pairs of this sort, ended over 0.1 eV lower for 3 of 10 structures and as much higher for 1 (by at most 0.6 eV, or 4% of that one's binding against free atoms).", "doubts": ["Some of these results are doubtful; see the notes after them."], "energies_eV": {"binding per atom, against lone adatoms": {"r²SCAN+rVV10": 0.08, "HSE06+D3(BJ)": -0.3}, "binding per atom, against free atoms": {"r²SCAN+rVV10": 3.37, "PBEsol": 4.21, "rev-vdW-DF2": 3.73, "HSE06+D3(BJ)": 2.73}}, "agreement_on_the_sign": {"binding per atom, against lone adatoms": "the methods disagree"}, "structures_in_r²SCAN+rVV10": {"surface_cell_ang": [[14.62, 0.0], [7.31, 12.66]], "lowest": {"shape": "a line", "distances_between_neighbours_ang": [2.63], "each_atom's_nearest_in_the_slab_ang": ["S 2.26, S 2.30, S 2.38, Sn 2.56", "S 2.27, S 2.29, S 2.30"], "heights_over_the_clean_slab's_highest_atom_but_H_ang": [-0.62, 0.5], "slab_bonds_parted": {"S–Sn": 5}, "largest_move_of_a_slab_atom_but_H_ang": 1.62, "bader_charge_e": 1.91, "atoms'_Hirshfeld_moments_muB": [2.8, -4.2], "moment_of_the_cell_muB": -2.0, "highest_filled_and_lowest_empty_level_on_the_mesh_from_the_vacuum_eV": [-6.16, -5.12], "binding_within_the_cluster_lifted_off_and_frozen_eV": 0.6, "binding_of_that_frozen_cluster_to_the_slab_eV": 6.14, "distance_to_its_periodic_image_ang": 12.7, "atoms_from_its_middle_ang": ["Mn 0.00 1.19 -0.56", "Mn 0.00 -1.19 0.56"], "nearest_slab_atoms_ang": ["S -0.07 3.31 0.23", "S -0.07 -3.45 0.36", "S 1.85 0.15 0.35", "S -1.89 0.11 0.40", "Sn -2.01 2.32 -1.66", "Sn 1.54 2.10 -2.51", "Sn -0.09 -0.55 -2.60"]}}, "states_in_HSE06+D3(BJ)": {"lowest": {"moment_of_the_cell_muB": -2.0, "highest_filled_and_lowest_empty_level_on_the_mesh_from_the_vacuum_eV": [-6.42, -4.89]}, "clean slab": {"band_edges_from_the_vacuum_on_a_3x3_mesh_through_Gamma_eV": [-7.41, -4.94]}}, "lone_adatom": {"binding_against_the_free_atom_eV": {"r²SCAN+rVV10": 3.29, "HSE06+D3(BJ)": 3.03}, "in_r²SCAN+rVV10": {"each_atom's_nearest_in_the_slab_ang": ["S 2.34, S 2.34, S 2.34, Sn 2.63"], "heights_over_the_clean_slab's_highest_atom_but_H_ang": [0.38], "largest_move_of_a_slab_atom_but_H_ang": 0.78, "bader_charge_e": 1.08, "atoms'_Hirshfeld_moments_muB": [4.3], "moment_of_the_cell_muB": 5.0, "highest_filled_and_lowest_empty_level_on_the_mesh_from_the_vacuum_eV": [-5.27, -5.03]}}, "free_atom's_unpaired_electrons": {"r²SCAN+rVV10": 5.0, "PBEsol": 5.0, "rev-vdW-DF2": 5.0, "HSE06+D3(BJ)": 5.0}, "clean_slab_in_r²SCAN+rVV10": {"band_edges_from_the_vacuum_on_a_3x3_mesh_through_Gamma_eV": [-7.12, -5.16]}, "notes_on_the_results": {"doubts": ["An atom of the lowest cluster lies 0.6 Å below the slab's highest atom but H, and so in the surface or a hollow of it.", "On the learned potentials, bonds of the slab parted under 56% of the clusters of four that were let down on it. Such structures are many, so a lower one may well have been missed, for the lone adatom too."]}, "run_times": ["relaxations with a learned potential, and not DFT, 3 runs (49 to 50 atoms): 6 to 13 s each on one shared H100.", "search for a cluster's structures on the learned potential PET-MAD-S v1.6.0, 2 runs (49 to 50 atoms): 150 to 233 s each on 8 vCPUs (AMD EPYC, Intel Xeon).", "search for a cluster's structures on the learned potential PET-OMat-S v1.0.0, 2 runs (49 to 50 atoms): 120 to 191 s each on 8 vCPUs (AMD EPYC, Intel Xeon).", "r²SCAN+rVV10 points of a first look at a cluster, in the DFT code, 8 runs (49 to 50 atoms): 12 to 35 s each on one H100.", "r²SCAN+rVV10 points of a first look at a cluster (first steps chosen on PET-MAD-S v1.6.0, corrected to them), in the DFT code, 3 runs (49 to 50 atoms): 20 to 22 s each on one H100.", "r²SCAN+rVV10 points of a first look at a cluster (first steps chosen on PET-OMat-S v1.0.0, corrected to them), in the DFT code, 3 runs (49 to 50 atoms): 18 to 23 s each on one H100.", "r²SCAN+rVV10 points that relax a cluster (first steps chosen on PET-OMat-S v1.0.0, corrected to them), in the DFT code (50 atoms): 17 s on one H100.", "r²SCAN+rVV10 points that relax a cluster (first steps chosen on PET-MAD-S v1.6.0, corrected to them), in the DFT code, 3 runs (49 to 50 atoms): 34 to 41 s each on one H100.", "r²SCAN+rVV10 points that relax a cluster, with the search for lower states (first steps chosen on PET-MAD-S v1.6.0, corrected to them), in the DFT code (50 atoms): 33 s on one H100.", "PBEsol points that relax a cluster, with the search for lower states (first steps chosen on PET-MAD-S v1.6.0, corrected to them), in the DFT code (50 atoms): 30 s on one H100.", "rev-vdW-DF2 points that relax a cluster, with the search for lower states (first steps chosen on PET-MAD-S v1.6.0, corrected to them), in the DFT code (50 atoms): 38 s on one H100.", "HSE06+D3(BJ) single point of a cluster on its slab, with the search for lower states, in the DFT code, 2 runs (49 to 50 atoms): 30 to 34 s each on one H100.", "r²SCAN+rVV10 single points of a cluster lifted off its slab, with the search for lower states, in the DFT code (2 atoms): 15 s on one H100.", "r²SCAN+rVV10 scan of a sheet's lattice constant in the DFT code (3 atoms): 14 s on 8 vCPUs (AMD EPYC).", "r²SCAN+rVV10 relaxation of a clean slab (48 atoms): 75 s on 16 vCPUs (AMD EPYC).", "test of whether clusters break a slab's bonds, on the learned potential PET-MAD-S v1.6.0 (52 atoms): 103 s on 4 vCPUs (Intel Xeon).", "test of whether clusters break a slab's bonds, on the learned potential PET-OMat-S v1.0.0 (52 atoms): 102 s on 4 vCPUs (AMD EPYC).", "drawing of a cluster's random starts, 5 runs (49 to 51 atoms): 3 s each on 4 vCPUs (AMD EPYC, Intel Xeon).", "r²SCAN+rVV10 points that relax a cluster, with the search for lower states (first steps chosen on PET-OMat-S v1.0.0, corrected to them), in the DFT code (49 atoms): 23 s on one H100.", "PBEsol scan of a sheet's lattice constant in the DFT code (3 atoms): 15 s on 8 vCPUs (AMD EPYC).", "PBEsol relaxation of a clean slab, 2 runs (48 atoms): 13 to 287 s each on 16 vCPUs (AMD EPYC, Intel Xeon).", "PBEsol points that relax a cluster, with the search for lower states (first steps chosen on PET-OMat-S v1.0.0, corrected to them), in the DFT code (49 atoms): 26 s on one H100.", "rev-vdW-DF2 scan of a sheet's lattice constant in the DFT code (3 atoms): 21 s on 8 vCPUs (AMD EPYC).", "rev-vdW-DF2 relaxation of a clean slab, 2 runs (48 atoms): 18 to 114 s each on 16 vCPUs (AMD EPYC, Intel Xeon 6975P-C).", "rev-vdW-DF2 points that relax a cluster, with the search for lower states (first steps chosen on PET-OMat-S v1.0.0, corrected to them), in the DFT code (49 atoms): 28 s on one H100.", "r²SCAN+rVV10 single point of a clean slab, with the search for lower states, in the DFT code (48 atoms): 148 s on 16 vCPUs (Intel Xeon 6975P-C).", "r²SCAN+rVV10 states of a free atom in the DFT code (1 atoms): 39 s on 8 vCPUs (AMD EPYC).", "r²SCAN+rVV10 single point of a clean slab, for its band edges, in the DFT code (48 atoms): 9 s on one H200.", "PBEsol single point of a clean slab, with the search for lower states, in the DFT code (48 atoms): 36 s on 16 vCPUs (AMD EPYC).", "PBEsol states of a free atom in the DFT code (1 atoms): 10 s on 8 vCPUs (AMD EPYC).", "rev-vdW-DF2 single point of a clean slab, with the search for lower states, in the DFT code (48 atoms): 49 s on 16 vCPUs (AMD EPYC).", "rev-vdW-DF2 states of a free atom in the DFT code (1 atoms): 22 s on 8 vCPUs (AMD EPYC).", "HSE06+D3(BJ) single point of a clean slab, with the search for lower states, in the DFT code (48 atoms): 22 s on one H200.", "HSE06+D3(BJ) states of a free atom in the DFT code (1 atoms): 39 s on 8 vCPUs (Intel Xeon).", "HSE06+D3(BJ) single point of a clean slab, for its band edges, in the DFT code (48 atoms): 7 s on one H200."]}